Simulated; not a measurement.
{"film": "amorphous InGaZnO₄ of low density (5.53 g/cm³)", "defect": "an added N₂ molecule", "series": "N₂ molecules in amorphous InGaZnO₄ of low density (5.53 g/cm³), from site to site", "method": "Plane-wave PAW DFT in our DFT code, at the one k-point (¼, ¼, ¼) and at the film's own fixed lattice. r²SCAN found the structures, with the middle of a smooth cutoff at 330 eV in the searches and then at 540 eV. HSE06, DD-PBE0 and HISS are single points at those structures, at 510 eV. DD-PBE0 has 1/ε∞ = 0.292 of exact exchange, by the film's calculated ε∞, and HISS is a double range-separated hybrid. An even number of electrons was relaxed without spin, and then tested for a lower magnetic state in r²SCAN, but not in the hybrids. \"HSE06, relaxed\" is no single point, but has each structure converged again in HSE06. At each charge DFT relaxed starting structures about the site. Where a first round of those gave a form of the wanted sort, with an even number of electrons, a learned potential proposed more. The lowest form of that sort was taken, which needn't be the lowest in the cell. Where hops were searched, it then settled, step by step, into any lower minimum that it reaches with its charge kept, either over less than 0.2 eV or, if that minimum is no hop away, by a way no higher than its lowest hop. The film wasn't annealed about it. Only whole, neutral N₂ was searched. The first starts lay within about 3.5 Å of the chosen O, and were followed wherever they relaxed to. No dispersion correction was added, which would lower a molecule's energy in the film. Its turning and rattling are treated as harmonic vibrations, which is crude in a wide void. A formation energy counts from the free molecule at rest. The edges are from a 2×2×2 mesh through Γ. Electrons that spread over more than a quarter of the atoms are the band's, and give no value. Atoms' charges and spins, lengths and harmonic wavenumbers are r²SCAN's, the last with all but the defect's own atoms held. A free energy adds the ideal gases, those atoms' modes and an O₂'s spin states, less the chosen O's three modes for each O of the film that those atoms include or replace, and no other change in the film's vibrations or edges. To see whether the glass itself had relaxed, each of r²SCAN's forms was undone and relaxed, which can miss a gain. A form one hop away wasn't, and may include one. It's the end of a hop that was recorded, and others may end lower. In, Ga and Zn count as bonded to O, F or N within 2.65, 2.35 and 2.5 Å, and to Cl within 0.35 more. Two anions are bonded within 2.1 Å, or 2.3 with Cl. A metal's count of O leaves out an added O₂. Its bond to O is broken or made if it passes that length by 0.15 Å on both sides. Coordinates are in Å from the middle of the defect's anions, or from the O that has most of a lone hole, as are a form's distances to the chosen site and to other forms. The film's change leaves out any atom that is added or taken out, with its bonds.", "film's_making": "The film is modelled by 8 cubic, periodic and stoichiometric cells of 168 atoms, with no surface and no hydrogen of their own. A learned potential cooled each from a melt, at 10 K/ps from 1,900 to 700 K, in a swollen box that it then released, which left it less dense, with wider voids. r²SCAN relaxed the cells to zero pressure, though a cube keeps a shear stress of about 1 GPa, and aged them: it put a vacancy (neutral, and +2) or a proton at each O, or a hydride beside each metal atom, relaxed, undid that and relaxed again, and kept any form that was over 0.04 eV lower with no O–O or metal–metal bond. A wider search can still find lower ones. A sputtered or ALD film isn't made so, and its structure may differ.", "known_errors": "At 30 sites of ten such defects in three compositions, r²SCAN's search was repeated with up to twice the starts and other random shakes. Of their 55 forms, 51 kept their energy within 0.05 eV. The other four differed by 0.3 to 0.5 eV (20 to 35% of r²SCAN's mean gap), two each way, so a search can miss a lower form. In cells four times as large, relaxed again in r²SCAN at the lower cutoff and with no new search, 55 formation energies moved by 0.13 eV, and 39 levels by 0.12 (root mean squares; both about 9% of that gap). Those of charged added O, of two holes and of two trapped electrons moved by up to 0.5. At the same structures, 16 r²SCAN levels differed in VASP by 0.04 eV, and 47 formation energies by 0.08 (root mean squares; 3 and 6% of that gap).", "lab_check": "No energy or level of this defect in an amorphous film was compared with a measurement, so those and their trends with composition are unchecked.", "cell": {"atoms": "In24 Ga24 Zn24 O96", "side_Å": 13.09, "film's_density_g/cm³": 5.53}, "site": "cell 5, site 94, an O that was chosen beside its cell's widest void", "cell's_gap_eV": {"r²SCAN": 1.24, "HSE06": 2.42, "DD-PBE0": 3.53, "HISS": 3.3, "HSE06, relaxed": 2.49}, "charges": [{"charge": "0", "starting_structures": "27", "it_is": "an N₂ molecule", "bonds": ["N–N at 1.096 Å"], "its_anions": [{"atom": "N", "its_metals_(and_how_many_O_each_has)": "none", "Bader_charge_e": 0.0}, {"atom": "N", "its_metals_(and_how_many_O_each_has)": "none", "Bader_charge_e": -0.07}], "from_the_chosen_site_Å": 2.39, "film's_change": {"furthest_move": "O by 0.28 Å"}, "atoms_within_3.5_Å_xyz": "N 0.55 0.02 -0.04; N -0.55 -0.02 0.04; O 1.28 0.47 2.28; O -0.03 2.36 -1.52; Ga 0.02 -1.54 -2.42; O -1.15 -2.27 1.45; O -1.52 -0.51 -2.59; Zn 1.57 1.46 -2.16; O 0.13 -2.83 -1.15; Zn -1.60 1.53 -2.22; O 1.52 -0.47 -2.76; O -1.77 0.56 2.61; Ga -0.07 0.23 3.37; Ga -2.44 -1.07 2.07", "its_own_atoms'_wavenumbers_cm⁻¹": [2375, 270, 226, 176, 133, 88], "formation_energy_eV": {"r²SCAN": 0.48, "HSE06": 0.8, "DD-PBE0": 0.76, "HISS": 0.64, "HSE06, relaxed": 0.8}, "to_add_for_a_free_energy_eV": {"against": "1 bar of N₂", "100 °C": 0.58}}], "note_on_the_runs": "A run of rough relaxations has up to four, with the time of all and the steps of the longest.", "run_times": ["rough r²SCAN relaxations of a search, in our DFT code, 8 runs (168 to 170 atoms): 162 to 1,424 s each on 4 vCPUs (AMD EPYC, Intel Xeon).", "relaxations with a learned potential, and not DFT (170 atoms): 7 s on one shared H100.", "r²SCAN relaxation and single point, in our DFT code, 2 runs (168 to 170 atoms): 224 to 474 s each on 8 vCPUs (AMD EPYC, Intel Xeon).", "single points in HSE06, DD-PBE0, HISS, with the search for lower states, in our DFT code (170 atoms): 44 s on one H100.", "HSE06 relaxation and single point, in our DFT code (170 atoms): 26 s on one H100.", "r²SCAN force constants by finite differences, in our DFT code, 2 runs (168 to 170 atoms): 804 to 1,027 s each on 8 vCPUs (Intel Xeon).", "the molecule N₂ in each method, with its modes, in our DFT code (2 atoms): 175 s on 8 vCPUs (AMD EPYC).", "rough r²SCAN relaxations of a search, in our DFT code (168 atoms): 53 s on 8 vCPUs (AMD EPYC).", "single points in HSE06, DD-PBE0, HISS, with the search for lower states, in our DFT code (168 atoms): 41 s on one H200.", "HSE06 relaxation and single point, in our DFT code (168 atoms): 25 s on one H200.", "single points in r²SCAN, HSE06, DD-PBE0, HISS, with the search for lower states, in our DFT code (168 atoms): 127 s on one H200.", "single points in HSE06, with the search for lower states, in our DFT code (168 atoms): 36 s on one H200."]}